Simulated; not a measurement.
{"series": "Adsorption of chlorinating gases on GaN(0001), with OH on three in four of the top Ga atoms and H₂O on the rest", "what_changes": "the gas", "about": "These values are gathered from the members' own records, and the series may have further members that aren't given here. A pair of members is compared in the methods that have both. The methods disagree on it if two put it in opposite orders, each by more than any stated margin, and it's otherwise too close to tell if one is within that margin. Signs are counted likewise. A percentage is null where the mean size is within the margin. Agreement between methods doesn't show that they're right.", "quantities": [{"quantity": "adsorption energy, in eV", "methods_and_checks": ["Plane-wave PAW DFT, with one adsorbate in a periodic slab's cell. A learned potential proposed the poses, r²SCAN+rVV10 relaxed the best, and the other functionals took its lowest structure, which they relaxed again on metals and left as it was elsewhere, so another form may be lower in them. Each value is for the lowest structure found in which the adsorbate stays whole, counted from the clean slab and the free adsorbate, and is negative for binding. A member that reacted in every start, or in effect in its lowest structure, is missing. Reactions weren't searched for and no barrier was calculated, so a member with no remark on a lower product may be only metastable too. Members can also differ in their cell, as each one's coverage shows, and unlike surfaces in their slab's thickness and in how fully they're ended."], "members": [{"member": "HCl", "note": "1.0 per nm²; hydrogen-bonded; counted from a metastable form of the clean slab; the search also met a lower product of a reaction, at -0.98 eV in r²SCAN+rVV10; its class is unchecked against measurements", "r²SCAN+rVV10": -0.47, "rev-vdW-DF2": -0.42, "RPBE-D3": -0.37, "HSE06-D3": -0.47, "ωB97M-V": -0.32}, {"member": "Cl2", "note": "1.0 per nm²; Cl partly bonded to the surface's O at 2.31 Å, hydrogen-bonded; counted from a metastable form of the clean slab; its class is unchecked against measurements", "r²SCAN+rVV10": -0.43, "rev-vdW-DF2": -0.42, "RPBE-D3": -0.3, "HSE06-D3": -0.35, "ωB97M-V": -0.17}, {"member": "BCl3", "note": "1.0 per nm²; B bonded to the surface's O at 1.35 Å, hydrogen-bonded, with 1 O–H bond of the slab opened; counted from a metastable form of the clean slab; the search also met a lower product of a reaction, at -1.91 eV in r²SCAN+rVV10; its class is unchecked against measurements", "r²SCAN+rVV10": -1.74, "rev-vdW-DF2": -1.54, "RPBE-D3": -1.16, "HSE06-D3": -1.88, "ωB97M-V": -1.65}], "agreement": {"margin": 0.05, "all methods": {"on_each_member's_sign": {"agree": 3, "disagree": 0}, "on_each_pair's_order": {"agree": 2, "disagree": 0, "too_close_to_tell": 1}}, "rev-vdW-DF2 against r²SCAN+rVV10": {"on_each_member's_sign": {"agree": 3, "disagree": 0}, "on_each_pair's_order": {"agree": 2, "disagree": 0, "too_close_to_tell": 1}, "mean_difference": 0.0867, "mean_absolute_difference_as_percent_of_the_mean_size": 9.8, "mean_absolute_difference_in_changes_between_members_as_percent_of_their_mean_size": 14.5}, "RPBE-D3 against r²SCAN+rVV10": {"on_each_member's_sign": {"agree": 3, "disagree": 0}, "on_each_pair's_order": {"agree": 2, "disagree": 0, "too_close_to_tell": 1}, "mean_difference": 0.27, "mean_absolute_difference_as_percent_of_the_mean_size": 30.7, "mean_absolute_difference_in_changes_between_members_as_percent_of_their_mean_size": 36.6}, "HSE06-D3 against r²SCAN+rVV10": {"on_each_member's_sign": {"agree": 3, "disagree": 0}, "on_each_pair's_order": {"agree": 2, "disagree": 0, "too_close_to_tell": 1}, "mean_difference": -0.02, "mean_absolute_difference_as_percent_of_the_mean_size": 8.3, "mean_absolute_difference_in_changes_between_members_as_percent_of_their_mean_size": 16.8}, "ωB97M-V against r²SCAN+rVV10": {"on_each_member's_sign": {"agree": 3, "disagree": 0}, "on_each_pair's_order": {"agree": 2, "disagree": 0, "too_close_to_tell": 1}, "mean_difference": 0.167, "mean_absolute_difference_as_percent_of_the_mean_size": 18.9, "mean_absolute_difference_in_changes_between_members_as_percent_of_their_mean_size": 13.0}}}]}